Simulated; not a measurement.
{"formula": "Sc2Hf", "space_group": "C2/m", "property": "Bader charges", "method": {"name": "r²SCAN, with Bader's analysis of the density", "program": "our DFT code", "known_error": "In our tests on over 100 crystals, our DFT code's and VASP's mean charges of an element differed by 0.01 e in the median, and by about 0.3 e at most, in perchlorates, where our DFT code's match a calculation with all the electrons."}, "notes": ["Sites are numbered by element in the order of the structure's list, and are given only where an element's atoms differ by 0.05 e or more.", "A Bader charge is not an oxidation state: in a salt it's usually smaller, and in an alloy it also counts how the atoms share the space.", "Our own script averages the atoms' charges, and gives any maximum of the density on a bond between two like atoms of a non-metal or metalloid to those atoms.", "Electrons between the atoms, as in an electride, count as an atom's unless the density has a maximum there.", "The values leave out spin–orbit coupling."], "caution": "The crystal's structure or ground state is in some doubt; see the notes after the results.", "structure": {"cell": {"a": 11.831, "b": 3.259, "c": 7.603, "beta": 103.51}, "sites": [["Sc", "4i", 0.1327, 0, 0.03], ["Sc", "4i", 0.1909, 0, 0.6373], ["Hf", "4i", 0.4775, 0, 0.6904]], "relaxed_in": "r²SCAN", "starting_structure": "a guess, made by putting other elements into another crystal's structure, and relaxing or resizing it with learned potentials"}, "values": {"mean_charges_e": {"Sc": 0.96, "Hf": -1.92}, "charges_of_unlike_sites_e": {"Sc1": 0.91, "Sc2": 1.01}, "mean_basin_volumes_Å3": {"Sc": 16.2, "Hf": 38.9}}, "ground_state": {"method": "r²SCAN", "program": "our DFT code", "energy_above_hull_meV_per_atom": 20, "magnetic_order": "ferromagnetic", "kind_of_order_is_decided_in_this_method": false}, "notes_on_the_results": {"notes": ["The remaining notes are on the crystal's structure and ground state.", "The magnetic order is undecided, since the lowest states are too close to rank with confidence. DFT often gives a metal weak moments that the real one lacks, so this one's may not be real."]}, "run_times": {"this_property": ["Our DFT code, r²SCAN single point with Bader charges (6 atoms, 768 k-points, spin-polarised): 63 s on 16 vCPUs (AMD EPYC)."]}}